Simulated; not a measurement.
{"series": "Wet etching by water, helped by H₂SO₄, with 3 further water molecules: Si–NHSiH₃, with OH or F on the centre", "what_changes": "the number of F groups on the centre", "about": "These values are gathered from the members' own records, and the series may have further members that aren't given here. A pair of members is compared in the methods that have both. The methods disagree on it if two put it in opposite orders, each by more than any stated margin, and it's otherwise too close to tell if one is within that margin. Signs are counted likewise. A percentage is null where the mean size is within the margin. Agreement between methods doesn't show that they're right.", "quantities": [{"quantity": "the free-energy barrier at 25 °C, in kJ/mol, as the largest rise from the separate reactants, their complex or an intermediate", "methods_and_checks": ["Each cluster is a free molecule, whose name gives the bond that breaks after a dash, or as atoms 1 and 2 of its SMILES, and one step's rate isn't a film's etch rate. The functionals' values are def2-TZVPD single points by PySCF 2.15.1, in SMD water unless another continuum is named, on B3LYP-D4's structures, which a learned potential proposed, and with B3LYP-D4's vibrations. Any CCSD(T) is Psi4 1.11's DLPNO, with MP2's correction to the basis limit and ωB97M-V's solvation. The separate reactants are the cluster alone, and the etchant with its waters, each at 1 mol/L but for water, which is pure. Every method's barrier is along the path whose top is the lowest found by ωB97M-V, though it may start from a minimum beside that path, and every method's highest free energy is on that same path, which needn't be the lowest by the other methods. These calculations missed their check against measurements. ωB97M-V's barriers are 13 kJ/mol (17%) off on average for molecules in water, and order 49 of 53 clearly different pairs rightly, but its differences are about as far off as the measured ones are large. Against films' etch rates it's 27 kJ/mol (30%) off for Si, Ge and their compounds, and 44 (54%) too low for metals' oxides. It orders only 24 of 35 clear pairs of films rightly, and wrongly makes nitride faster than silica in dilute HF, and Ge slower than Si in H₂O₂.", "Water's own path also runs in such a bath, so a barrier above water's doesn't mean that this etchant slows the step.", "The etchant's parts start together, and the cost of bringing them together from a dilute bath is left out."], "members": [{"member": "Si(OH)₃–NHSiH₃", "note": "Associative. Its zero leaves out the coming together of HSO₄⁻ and H₃O⁺ from a dilute bath, whose free energy is +13 kJ/mol by ωB97M-V at 1 mol/L, from three waters round each.", "ωB97M-V": 28.2, "PBE0-D3(BJ)": 27.2, "r²SCAN-D4": 20.5, "LC-ωPBE-D3(BJ)": 28.3, "ωB97M-V in C-PCM": 26.7}, {"member": "SiF₃–NHSiH₃", "note": "Associative. Its zero leaves out the coming together of HSO₄⁻ and H₃O⁺ from a dilute bath, whose free energy is +13 kJ/mol by ωB97M-V at 1 mol/L, from three waters round each. Its record lists a doubt.", "ωB97M-V": 48.2, "PBE0-D3(BJ)": 38.7, "r²SCAN-D4": 42.7, "LC-ωPBE-D3(BJ)": 51.7, "ωB97M-V in C-PCM": 51.6}], "agreement": {"margin": 4.0, "all methods": {"on_each_member's_sign": {"agree": 2, "disagree": 0}, "on_each_pair's_order": {"agree": 1, "disagree": 0}}, "PBE0-D3(BJ) against ωB97M-V": {"on_each_member's_sign": {"agree": 2, "disagree": 0}, "on_each_pair's_order": {"agree": 1, "disagree": 0}, "mean_difference": -5.25, "mean_absolute_difference_as_percent_of_the_mean_size": 13.7, "mean_absolute_difference_in_changes_between_members_as_percent_of_their_mean_size": 42.5}, "r²SCAN-D4 against ωB97M-V": {"on_each_member's_sign": {"agree": 2, "disagree": 0}, "on_each_pair's_order": {"agree": 1, "disagree": 0}, "mean_difference": -6.6, "mean_absolute_difference_as_percent_of_the_mean_size": 17.3, "mean_absolute_difference_in_changes_between_members_as_percent_of_their_mean_size": 11.0}, "LC-ωPBE-D3(BJ) against ωB97M-V": {"on_each_member's_sign": {"agree": 2, "disagree": 0}, "on_each_pair's_order": {"agree": 1, "disagree": 0}, "mean_difference": 1.8, "mean_absolute_difference_as_percent_of_the_mean_size": 4.7, "mean_absolute_difference_in_changes_between_members_as_percent_of_their_mean_size": 17.0}, "ωB97M-V in C-PCM against ωB97M-V": {"on_each_member's_sign": {"agree": 2, "disagree": 0}, "on_each_pair's_order": {"agree": 1, "disagree": 0}, "mean_difference": 0.95, "mean_absolute_difference_as_percent_of_the_mean_size": 6.4, "mean_absolute_difference_in_changes_between_members_as_percent_of_their_mean_size": 24.5}}}, {"quantity": "the path's highest free energy above the separate reactants at 25 °C, in kJ/mol", "methods_and_checks": ["Each cluster is a free molecule, whose name gives the bond that breaks after a dash, or as atoms 1 and 2 of its SMILES, and one step's rate isn't a film's etch rate. The functionals' values are def2-TZVPD single points by PySCF 2.15.1, in SMD water unless another continuum is named, on B3LYP-D4's structures, which a learned potential proposed, and with B3LYP-D4's vibrations. Any CCSD(T) is Psi4 1.11's DLPNO, with MP2's correction to the basis limit and ωB97M-V's solvation. The separate reactants are the cluster alone, and the etchant with its waters, each at 1 mol/L but for water, which is pure. Every method's barrier is along the path whose top is the lowest found by ωB97M-V, though it may start from a minimum beside that path, and every method's highest free energy is on that same path, which needn't be the lowest by the other methods. These calculations missed their check against measurements. ωB97M-V's barriers are 13 kJ/mol (17%) off on average for molecules in water, and order 49 of 53 clearly different pairs rightly, but its differences are about as far off as the measured ones are large. Against films' etch rates it's 27 kJ/mol (30%) off for Si, Ge and their compounds, and 44 (54%) too low for metals' oxides. It orders only 24 of 35 clear pairs of films rightly, and wrongly makes nitride faster than silica in dilute HF, and Ge slower than Si in H₂O₂.", "Water's own path also runs in such a bath, so a barrier above water's doesn't mean that this etchant slows the step.", "The etchant's parts start together, and the cost of bringing them together from a dilute bath is left out."], "members": [{"member": "Si(OH)₃–NHSiH₃", "ωB97M-V": 28.2, "PBE0-D3(BJ)": 27.2, "r²SCAN-D4": 20.5, "LC-ωPBE-D3(BJ)": 28.3, "ωB97M-V in C-PCM": 22.2}, {"member": "SiF₃–NHSiH₃", "ωB97M-V": 39.3, "PBE0-D3(BJ)": 38.7, "r²SCAN-D4": 33.0, "LC-ωPBE-D3(BJ)": 35.6, "ωB97M-V in C-PCM": 51.6}], "agreement": {"margin": 4.0, "all methods": {"on_each_member's_sign": {"agree": 2, "disagree": 0}, "on_each_pair's_order": {"agree": 1, "disagree": 0}}, "PBE0-D3(BJ) against ωB97M-V": {"on_each_member's_sign": {"agree": 2, "disagree": 0}, "on_each_pair's_order": {"agree": 1, "disagree": 0}, "mean_difference": -0.8, "mean_absolute_difference_as_percent_of_the_mean_size": 2.4, "mean_absolute_difference_in_changes_between_members_as_percent_of_their_mean_size": 3.6}, "r²SCAN-D4 against ωB97M-V": {"on_each_member's_sign": {"agree": 2, "disagree": 0}, "on_each_pair's_order": {"agree": 1, "disagree": 0}, "mean_difference": -7.0, "mean_absolute_difference_as_percent_of_the_mean_size": 20.7, "mean_absolute_difference_in_changes_between_members_as_percent_of_their_mean_size": 12.6}, "LC-ωPBE-D3(BJ) against ωB97M-V": {"on_each_member's_sign": {"agree": 2, "disagree": 0}, "on_each_pair's_order": {"agree": 1, "disagree": 0}, "mean_difference": -1.8, "mean_absolute_difference_as_percent_of_the_mean_size": 5.6, "mean_absolute_difference_in_changes_between_members_as_percent_of_their_mean_size": 34.2}, "ωB97M-V in C-PCM against ωB97M-V": {"on_each_member's_sign": {"agree": 2, "disagree": 0}, "on_each_pair's_order": {"agree": 1, "disagree": 0}, "mean_difference": 3.15, "mean_absolute_difference_as_percent_of_the_mean_size": 27.1, "mean_absolute_difference_in_changes_between_members_as_percent_of_their_mean_size": 164.9}}}]}